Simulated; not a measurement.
{"property": "how strain changes a point defect's energies", "host": "α-quartz", "formula": "SiO2", "defect": "Zr on a site of Si", "symbol": "Zr_Si", "method": "Plane-wave PAW DFT, in a supercell of 144 sites with one k-point away from Γ, Gaussian smearing of 0.01 eV and no symmetry, at 0 K and without vibrations, dispersion or spin–orbit coupling. Each charge starts from its own lowest site, structure and spin, which a search of many sites, rebonded shapes and random moves had found in r²SCAN and HSE06, without strain and with an older build. HSE06 relaxed the atoms to 0.005 eV/Å without strain, and to 0.01 at each strain of the series. DD-r²SCAN and r²SCAN each moved the atoms again, without strain. Each method has its own lattice and elastic constants, and its cutoff's middle is 510 eV in HSE06, 570 eV in DD-r²SCAN and 570 eV in r²SCAN. DD-r²SCAN is a dielectric-dependent global hybrid on r²SCAN, whose 41.7% of exact exchange is the inverse of r²SCAN's optical permittivity. G₀W₀ gives only the slope of the host's gap, on r²SCAN's orbitals and lattice and among 4×4×2 k-points, and warned that its gap or screening isn't converged. Each relaxed cell was searched for lower electronic states. A strained one starts from the unstrained structure and magnetic order, so another form may come lower under strain. Dipoles come from the stress less the perfect supercell's, averaged over the defect's own symmetry.", "known_error": "Against measurements, and as a share of their mean size, HSE06 missed the volumes of 12 dopants in Si, Ge, GaAs and diamond by 20% on average, the pressure shifts of 16 levels in Si, Ge, GaAs and InP by 19%, and the traceless dipoles of 6 defects in Si and diamond by 26%, with every clear sign right. Most of those levels' shifts are largely the band's own. No other host was checked, and so no oxide or nitride.", "definitions": "Strain and stress are positive in tension. The conventional cell's a lies along x and its b in the plane of x and y, and tensors are listed as xx, yy, zz, yz, xz and xy. The elastic dipole is minus the formation energy's slope in the strain, with the atoms' chemical potentials fixed. The relaxation volume is that energy's slope in the pressure, where 1 Å³ is 6.24 meV/GPa. It's the crystal's change of volume at a fixed number of sites. An atom's listed neighbours are only its nearest, and may leave out bonds that are over about a tenth longer. Under biaxial strain the crystal is a film on the named plane with a free face, and under uniaxial stress a bar along the named direction with free sides, both by linear elasticity. Slopes are for the printed orientation under each equivalent plane or direction. The series takes at each sign the one that lowers the energy most, as if the defect could turn. The values hold only for the printed form and its copies under the host's symmetry. Any form on an unlike site or along an unlike bond wasn't strained, though it can lie close in energy and have slopes of the other sign.", "notes": ["In this host relaxation volumes, and the slopes that follow from them, can depend on the supercell's size. In r²SCAN a larger supercell changed 5 of 14 tested states' relaxation volumes in this host by 12 to 26%.", "By the search it can also take the charge -1, at which it wasn't strained."], "host_crystal": {"space_group": "P3_221", "a_b_c_Å": {"HSE06": [4.982, 4.982, 5.467], "DD-r²SCAN": [4.904, 4.904, 5.392], "r²SCAN": [4.919, 4.919, 5.416]}, "volume_per_atom_Å3": {"HSE06": 13.06, "DD-r²SCAN": 12.48, "r²SCAN": 12.61}, "bulk_modulus_GPa": {"HSE06": 32, "DD-r²SCAN": 36, "r²SCAN": 38}, "elastic_constants_in_HSE06_GPa": {"C11": 87, "C12": -3, "C13": 7, "C14": 20, "C24": -20, "C33": 94, "C44": 55, "C56": 20, "C66": 45}, "band_gap_eV": {"HSE06": 7.7, "DD-r²SCAN": 10.63, "r²SCAN": 6.61}, "gap_under_pressure_meV_per_GPa": {"HSE06": 105.0, "DD-r²SCAN": 129.0, "r²SCAN": 93.1, "G₀W₀": 77.2}}, "states": [{"charge": 0, "net_spin_μB": 0, "structure_in_HSE06": {"point_group_within_0.1_Å": "2", "in_words": "One Zr has 4 O at 1.93 Å, and lies 0.21 Å from a site of Si, which in the perfect crystal has 4 neighbours at a mean 1.61 Å. The host's other largest moves are O by 0.47 Å, O by 0.45 Å, O by 0.36 Å and O by 0.34 Å.", "nearest_atoms_Å": ["Zr 0.00 0.00 0.00", "O -1.06 1.39 0.81", "O -1.12 -1.37 -0.76", "O 1.17 -0.76 1.34", "O 1.15 0.74 -1.37", "O -1.91 -2.07 -3.14", "O -1.89 2.07 3.18"]}, "Bader_charges_and_volumes_in_HSE06": "Zr +2.71 e and 12.2 Å³; the perfect host's O -1.68 e and 18.2 Å³; the perfect host's Si +3.35 e and 2.7 Å³", "elastic_dipole_eV": {"HSE06": [-0.3, 9.9, 4.6, 0.5, 0.0, 0.0], "DD-r²SCAN": [-0.1, 10.6, 5.1, 0.6, 0.0, 0.0], "r²SCAN": [0.3, 10.2, 5.3, 0.6, 0.0, 0.0]}, "relaxation_volume_Å3": {"HSE06": 23.8, "DD-r²SCAN": 23.1, "r²SCAN": 22.0}, "slopes_of_the_formation_energy": {"meV_per_%_of_biaxial_strain": {"(0 0 1)": {"HSE06": -89, "DD-r²SCAN": -96, "r²SCAN": -92}}, "meV_per_%_of_strain_under_uniaxial_stress": {"[1 0 0]": {"HSE06": 12, "DD-r²SCAN": 22, "r²SCAN": 21}, "[1 1 0], [0 1 0]": {"HSE06": -70, "DD-r²SCAN": -73, "r²SCAN": -68}}}}], "agreement_of_the_methods": "Each of the defect's volumes and slopes has 3 methods. Of the 4 that aren't close to zero, they agree on every sign, and their range is a median 8% of the largest size.", "series_in_HSE06": {"hydrostatic_pressure": {"volume_change_%": [-1.5, 0.0, 1.5], "pressure_GPa": [0.52, 0.0, -0.45], "band_gap_eV": [7.754, 7.702, 7.649], "charge_0": {"change_in_formation_energy_meV": [73, 0, -69], "mean_distance_from_Zr_to_its_4_nearest_O_Å": [1.928, 1.928, 1.929]}}, "biaxial_strain_on_(0 0 1)": {"strain_%": [-2.0, -1.0, 0.0, 1.0, 2.0], "stress_GPa": [-1.82, -0.88, 0.0, 0.78, 1.53], "volume_change_per_unit_strain": 1.85, "band_gap_eV": [7.834, 7.768, 7.702, 7.633, 7.55], "charge_0": {"change_in_formation_energy_meV": [183, 90, 0, -87, -167], "mean_distance_from_Zr_to_its_4_nearest_O_Å": [1.927, 1.928, 1.928, 1.929, 1.929]}}, "uniaxial_stress_along_[1 0 0]_unless_another_is_named": {"strain_%": [-1.0, 0.0, 1.0], "stress_GPa": [-0.8, 0.0, 0.8], "volume_change_per_unit_strain": 0.89, "band_gap_eV": [7.733, 7.702, 7.657], "charge_0": {"direction": ["[1 0 0]", null, "[1 1 0]"], "change_in_formation_energy_meV": [-13, 0, -72], "mean_distance_from_Zr_to_its_4_nearest_O_Å": [1.929, 1.928, 1.929]}}}, "run_times": ["HSE06 relaxation and search for lower states of the perfect supercell, in the DFT code (144 atoms): 24 s on one H200.", "HSE06 relaxation and search for lower states, in the DFT code (144 atoms): 22 s on one H200.", "HSE06 relaxations and searches for lower states under strain of the perfect supercell, in the DFT code, 2 runs (144 atoms): 36 to 37 s each on one H100.", "HSE06 relaxations and searches for lower states under strain of the perfect supercell, in the DFT code, 2 runs (144 atoms): 39 to 68 s each on one H200.", "HSE06 relaxations and searches for lower states under strain, in the DFT code (144 atoms): 119 s on one H200.", "DD-r²SCAN relaxation and search for lower states of the perfect supercell, in the DFT code (144 atoms): 47 s on one H200.", "DD-r²SCAN relaxation and search for lower states, in the DFT code (144 atoms): 42 s on one H200.", "r²SCAN relaxation and search for lower states of the perfect supercell, in the DFT code (144 atoms): 97 s on 8 vCPUs (AMD EPYC).", "r²SCAN relaxation and search for lower states, in the DFT code (144 atoms): 116 s on 8 vCPUs (AMD EPYC)."]}